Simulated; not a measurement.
{"formula": "Hf2Pd9Al", "space_group": "P4/mmm", "property": "Bader charges", "method": {"name": "r²SCAN, with Bader's analysis of the density", "program": "our DFT code", "known_error": "In our tests on over 100 crystals, our DFT code's and VASP's mean charges of an element differed by 0.01 e in the median, and by about 0.3 e at most, in perchlorates, where our DFT code's match a calculation with all the electrons."}, "notes": ["Sites are numbered by element in the order of the structure's list, and are given only where an element's atoms differ by 0.05 e or more.", "A Bader charge is not an oxidation state: in a salt it's usually smaller, and in an alloy it also counts how the atoms share the space.", "Our own script averages the atoms' charges, and gives any maximum of the density on a bond between two like atoms of a non-metal or metalloid to those atoms.", "Electrons between the atoms, as in an electride, count as an atom's unless the density has a maximum there.", "The values leave out spin–orbit coupling."], "values": {"mean_charges_e": {"Hf": 1.85, "Pd": -0.59, "Al": 1.6}, "charges_of_unlike_sites_e": {"Pd1": -0.54, "Pd2": -0.58, "Pd3": -0.6, "Pd4": -0.6}, "mean_basin_volumes_Å3": {"Hf": 12.3, "Pd": 16.9, "Al": 8.1}}, "structure": {"cell": {"a": 3.956, "c": 11.782}, "sites": [["Hf", "2g", 0, 0, 0.3269], ["Pd", "1c", 0.5, 0.5, 0], ["Pd", "2e", 0, 0.5, 0.5], ["Pd", "2h", 0.5, 0.5, 0.3309], ["Pd", "4i", 0, 0.5, 0.1618], ["Al", "1a", 0, 0, 0]], "relaxed_in": "r²SCAN", "starting_structure": "a guess, made by putting other elements into another crystal's structure, and relaxing or resizing it with learned potentials"}, "ground_state": {"method": "r²SCAN", "program": "our DFT code", "energy_above_hull_meV_per_atom": 1, "magnetic_order": "none"}, "run_times": {"this_property": ["Our DFT code, r²SCAN single point with Bader charges (12 atoms, 486 k-points): 39 s on 4 vCPUs (AMD EPYC)."]}}